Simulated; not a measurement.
{"what": "One Ar atom of 50 eV hits bare Si(100), with buckled dimers (p(2×2)), after adding 13.5 F per nm², at 55° from the normal, as an ion from a plasma would", "aimed_at": "point 1 of an evenly scattered sequence, travelling at 198° from the x axis", "series": "Other records change one of the energy, the projectile, the angle, the aim and the surface.", "method": "Born–Oppenheimer dynamics on r²SCAN forces from plane-wave PAW DFT in VASP, at a cutoff of 400 eV, with the PAW files Si_GW, H_GW, F_GW_new and Ar_GW, the Γ point, Gaussian smearing of 0.08 eV and no dipole correction. Our script moved the atoms by velocity Verlet, with a varying time step. The slab was relaxed in r²SCAN, to forces of 0.04 eV/Å, and starts at rest, with no thermal or zero-point motion. The Ar arrives as a neutral atom with 50 eV far from the surface, and stands for an ion that has been neutralised on its way in. The atoms at the slab's back are on weak springs, with friction and a mass of at least 16 daltons, so that they take up the shock as a deep solid would. Atoms over 6.1 Å to the side of the first contact have a weaker friction, which takes up what would have spread sideways, unless the projectile has touched them or they're off their sites. Spin-polarised states are tried as atoms come loose. They're also tried every 70 steps while a bond is broken. If a trial's state is lower, and the atom or group that gains the moment is loose, that gets the difference back as motion, having been pulled back by too high a state. Otherwise the difference is lost. Whatever comes clear of the slab is taken out of the cell, and its energy is corrected for the rest of its way by calculating it and the slab apart. The run ends 60 fs after the last atom had 1 eV or was on its way out, or at a limit of time or steps. It goes on for up to 510 fs after the hardest collision while a halogen, or a projectile heavier than He, is driven in and most of the energy is potential, since it may then rebound. If a bond has changed, an atom other than H is over 2 Å from its place, or the slab has gained or lost an atom, it's then relaxed with its back held, which is a sudden quench.", "surface": "The slab was cut from the bulk crystal, with 7 atomic layers and an H-capped back. The lowest 2 layers and their H are held. The p(2×2) buckling stands in for the real face's closely related c(4×2). The modified layer is the lowest of 15,369 structures that a search on learned potentials tried, of which r²SCAN+rVV10 in our DFT code relaxed and ranked the best. It needn't be the form that a plasma leaves. For this impact it was repeated sideways, to 2 times the area. The cell is Si₁₁₂F₃₂H₃₂, over 236 Å², and 10.9 Å thick. Here only 64 atoms count as its back, and the rest are free. Before the impact, as judged by distance, 32 of the cell's 32 F atoms are already bonded to the host (as 4 SiF, 8 SiF₂ and 4 SiF₃).", "known_errors": "This is one trajectory, and no yield or mean. The first collision changes smoothly with the aim and the energy, but what leaves and what damage stays can change wholly with a shift of a few tenths of an Å, as a real surface's vibrations would bring. The surface is undamaged, where one under a plasma is soon disordered. The electrons stay in their ground state, so an ion's neutralisation energy and any heating of the electrons are left out. Along the part of its path that lies no more than 1 Å outside the slab, Lindhard and Scharff's formula puts the projectile's loss to them at 1.3 eV (3% of its energy), which is only a rough guide for so slow an atom. The usual cells' sizes and frictions were tested with the learned potential NEP89 and a ZBL repulsion, on 780 impacts of Ar at 25 to 75 eV on 13 surfaces, against cells of about 800 to 1,500 atoms, which for the amorphous ones were wider but no deeper. The projectile's fate was the same in 97%, and the energy that it kept differed by a mean 0.4% of the impact's. Where either cell lost an atom off its top, both lost as many in about 70%. The counts of broken bonds differed by 28% of their mean. This sort of impact hasn't been checked against measurements.", "depths": "Depths count down from the host's top, which is the highest atom of its own elements in the slab at rest, outside any loose molecule, and are negative above that. Bonds are judged by distance.", "first_atoms_near_the_line_of_flight_in_r²SCAN": [{"atom": "F", "depth_Å": -0.98, "off_the_line_by_Å": 1.98, "bonded_to": "1 Si", "its_shortest_bond_Å": 1.6, "Bader_charge_e": -0.84}, {"atom": "F", "depth_Å": -0.95, "off_the_line_by_Å": 0.81, "bonded_to": "1 Si", "its_shortest_bond_Å": 1.57, "Bader_charge_e": -0.82}, {"atom": "Si", "depth_Å": 0.23, "off_the_line_by_Å": 0.7, "bonded_to": "1 Si and 3 F", "its_shortest_bond_Å": 1.57, "Bader_charge_e": 2.27}, {"atom": "F", "depth_Å": -0.35, "off_the_line_by_Å": 1.14, "bonded_to": "1 Si", "its_shortest_bond_Å": 1.59, "Bader_charge_e": -0.83}], "outcome_in_r²SCAN": "The Ar is reflected, and keeps 9.33 eV (18.7% of its energy). Nothing else leaves within 538 fs. Once relaxed, atoms of the slab that have moved by over 1 Å: 3 Si and 11 F (the deepest began 1.0 Å beneath the host's top), of which 2 took a like atom's place (2 with no change of bonds, as when a group turns). The furthest move is 10.49 Å. Bonds between its remaining atoms that are broken: 3 Si–Si and 2 Si–F. New ones: 3 Si–Si and 1 Si–F (1.60 to 2.68 Å). Still in the cell, but no longer within a bond's length of the slab: F.", "the_trajectory_in_r²SCAN": {"fs": 538, "steps": 259, "the_projectile's_greatest_depth_Å": -1.31, "its_closest_approaches_Å": {"F": 1.46, "Si": 1.73}, "falls_to_a_lower_electronic_state": ["0.14 eV at 223 fs"], "what_came_clear": [{"what": "Ar", "through": "the top", "clear_after_fs": 128, "kinetic_energy_far_away_eV": 9.33, "degrees_from_the_normal": 54, "turned_by_degrees": 75, "cost_of_the_rest_of_its_way_when_taken_out_eV": 0.01}], "greatest_kinetic_energy_of_one_of_the_slab's_atoms_eV": {"Si": {"in_the_trajectory": 5.1, "from_a_head-on_collision_of_two_free_atoms": 48.48}, "F": {"in_the_trajectory": 21.67, "from_a_head-on_collision_of_two_free_atoms": 43.68}}, "where_the_energy_is_at_the_end_eV": {"the_motion_of_all_that_left": 9.33, "the_motion_of_all_that_stayed": 5.75, "potential_energy": 15.15, "taken_up_by_friction": 20.07, "lost_in_changes_of_electronic_state": 0.14, "lost_by_the_total's_error": -0.47}, "some_steps": {"columns": ["fs", "the projectile's depth, Å", "its kinetic energy, eV", "its nearest atom, Å", "the slab's kinetic energy, eV", "the potential energy, eV"], "rows": [[0.8, -4.03, 50.02, "F 3.25", 0.0, -0.01], [5.0, -3.66, 49.96, "F 2.76", 0.0, 0.06], [9.2, -3.29, 49.64, "F 2.36", 0.0, 0.38], [13.4, -2.92, 48.9, "F 2.11", 0.05, 1.08], [17.7, -2.57, 48.53, "F 2.08", 0.22, 1.29], [21.9, -2.23, 48.5, "F 2.27", 0.31, 1.23], [26.2, -1.91, 44.53, "F 1.76", 0.57, 4.9], [30.9, -1.61, 29.79, "F 1.46", 6.94, 13.36], [44.8, -1.32, 12.25, "F 1.72", 18.89, 18.95], [72.6, -2.19, 9.37, "F 2.72", 24.73, 15.57], [92.5, -2.92, 9.22, "F 2.55", 19.39, 20.11], [122.6, -4.09, 9.34, "F 3.39", 12.27, 25.96], [162.8, null, null, null, 10.95, 25.51], [538.4, null, null, null, 5.76, 15.15]]}}, "the_hardest_collision": {"about": "The step with the greatest force on the projectile, before anything had left. Its potential energy counts from the slab at rest and the projectile far away, and is a single point in each method on r²SCAN's structures. ", "fs": 30.9, "depth_Å": -1.61, "nearest_atom": "F", "distance_Å": 1.46, "r²SCAN_force_eV_per_Å": 38.4, "the_projectile's_kinetic_energy_eV": 29.79, "potential_energy_eV": {"r²SCAN": 13.38, "r²SCAN+rVV10": 13.24, "PBEsol": 12.7, "RPBE": 13.78}, "the_methods'_spread": "1.08 eV, which is 2% of the impact's energy"}, "afterwards": {"about": "The slab was relaxed in r²SCAN to forces of 0.05 eV/Å, which can leave a few tenths of an eV of strain. The lasting energy is that of this slab, and of each atom or group that was taken out, relaxed and at rest, over the untouched slab's and the free projectile's. The other methods' are single points on r²SCAN's structures. One k-point couples the damage to its periodic images, so each method's value includes +0.16 eV, by which a shifted 2×2 mesh changes r²SCAN's on the same structures. Each atom's places are those of its periodic image that began nearest the first contact, which needn't be the one that was pushed.", "lasting_energy_eV (negative is downhill)": {"r²SCAN": 7.74, "r²SCAN+rVV10": 7.7, "PBEsol": 6.73, "RPBE": 7.51}, "methods_on_its_sign": "they agree", "starting_places_with_no_like_atom_within_1_Å": "3 Si and 9 F", "the_furthest_moves_of_over_1_Å": ["F from -4.62 -0.41 0.35 to -11.28 -1.39 -7.69", "F from -2.96 -4.29 -0.22 to -3.15 -9.27 -0.59", "F from -2.54 -1.67 0.95 to -4.78 -1.08 -0.61", "F from -1.41 -6.23 0.39 to -2.84 -4.37 -0.22", "Si from -3.22 -0.88 -0.23 to -4.61 0.15 -1.63", "F from 5.03 4.27 -1.01 to 6.12 3.25 0.59", "F from 6.38 2.67 0.50 to 5.91 0.77 0.94", "F from 6.26 -0.41 0.35 to 6.56 -2.27 0.98", "F from 8.47 0.46 -0.53 to 8.35 -0.46 0.77", "Si from 6.03 2.99 -1.02 to 6.20 1.87 -0.18"]}, "starting_structure": {"about": "36 atoms at and beneath the first contact, relaxed in r²SCAN. All places are in Cartesian Å, with x and y from the aim, and z from the host's top. The line of flight crosses x = y = 0 at z = 2.95.", "cell": [[10.872, 10.872, 0.0], [-10.872, 10.872, 0.0], [0.0, 0.0, 24.9]], "r²SCAN_gap_on_these_k-points_eV": 1.62, "atoms": ["F 0.38 0.60 0.98", "F -2.54 -1.67 0.95", "F 3.35 3.50 0.78", "F 3.62 0.01 0.70", "F 1.20 4.84 0.59", "F 1.09 -2.90 0.53", "F -4.49 2.67 0.50", "F -1.41 4.64 0.39", "F 4.21 -2.55 0.37", "F -4.62 -0.41 0.35", "Si 1.97 3.58 0.00", "Si 1.03 1.49 -0.19", "Si -3.22 -0.88 -0.23", "F -2.96 -4.29 -0.22", "F -2.40 0.46 -0.53", "F 3.19 -4.66 -0.55", "Si 3.11 0.36 -0.78", "F -0.44 -1.37 -0.81", "Si -1.97 -5.40 -0.85", "Si 0.69 -2.52 -0.96", "Si -4.84 2.99 -1.02", "Si 4.85 1.30 -2.12", "Si -0.44 -4.18 -2.14", "Si 2.34 -1.38 -2.16", "Si -3.13 4.01 -2.23", "Si -3.62 -1.88 -2.29", "Si 0.19 1.79 -2.35", "Si 1.89 3.54 -2.37", "Si -4.59 -0.07 -3.47", "Si -1.69 2.68 -3.48", "Si -1.81 -2.81 -3.51", "Si 3.74 -2.72 -3.51", "Si 1.02 -0.02 -3.59", "Si 3.64 2.65 -3.61", "Si -0.45 -1.38 -4.83", "Si 2.35 1.28 -5.00"]}, "run_times": ["r²SCAN relaxation in VASP (176 atoms): 3,871 s on 32 vCPUs (AMD EPYC).", "single points of a free atom or molecule in VASP, in several spin states (r²SCAN) (1 atoms): 32 s on 16 vCPUs (AMD EPYC).", "a leg of a r²SCAN trajectory in VASP, 5 runs (177 atoms): 1,317 to 7,444 s each on 32 vCPUs (AMD EPYC, Intel Xeon).", "single points in VASP (r²SCAN, r²SCAN+rVV10, PBEsol, RPBE), 3 runs (176 to 177 atoms): 600 to 1,026 s each on 32 vCPUs (AMD EPYC).", "single points of a free atom or molecule in VASP, in several spin states (r²SCAN, r²SCAN+rVV10, PBEsol, RPBE) (1 atoms): 54 s on 16 vCPUs (AMD EPYC).", "r²SCAN relaxation in VASP, after an impact (176 atoms): 8,049 s on 32 vCPUs (AMD EPYC).", "single point in VASP (r²SCAN), 2 runs (176 atoms): 596 to 701 s each on 32 vCPUs (AMD EPYC, Intel Xeon).", "r²SCAN single point in VASP, with Bader's charges by critic2 (176 atoms): 1,008 s on 32 vCPUs (AMD EPYC)."]}